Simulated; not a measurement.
{"material": "P2₁/c XeF₄(10-2) on I4₁/amd TiO₂(112)", "family": "junctions of semiconductors and insulators", "design": {"substrate": "TiO2 I4_1/amd", "film": "XeF4", "fit": 1}, "method": "One abrupt interface between two stoichiometric slabs in vacuum, at 0 K, with the film strained to the substrate. Indices are on the axes of each space group's standard setting. Each crystal was relaxed beforehand in r²SCAN+rVV10 in VASP. The learned potential PET-MAD ranked its faces and endings, and with D3 chose the arrangement, and but for magnetic metals and some other magnets set the film's thinning and inner displacements and each slab's far face, which DFT holds as they are. r²SCAN+rVV10 in our DFT code (PAW, 480 eV, dipole correction) relaxed up to 6 Å on each side of the interface, and the same atoms of each slab alone, for up to three pairs of endings. The values are those of the pair with the highest work of separation less the cost of its two cuts, which is the potential's less what the bare slabs gain in DFT. Band edges are those of the unstrained bulk crystals in HSE06, plus any spin–orbit shift from r²SCAN in VASP, lined up by the atoms' potentials in each slab's middle, and followed to the interface along any field there.", "check_against_measurements": {"summary": "The valence offsets were compared with published measurements on 103 pairs, whatever face was measured, and the conduction offsets on 40, many of them derived from measured gaps. They were 0.91 and 0.93 eV off (root mean square). Half of the valence offsets were within 0.38 eV, but 19 missed by over 1 eV, and the worst by 3.9 eV. Sorted afterwards, those with a face that is said to be made neutral by a partly filled plane, or with a warning of a field, did no better than predicting no change, and those with a gap of over 6 eV were about 1.2 eV off. The work and the dipole are unchecked. About a fifth of the library was added after this comparison: most of its magnets, ordered alloys and semimetals, every crystal of over 24 atoms, and those with Pr, Nd or a noble gas.", "properties": {"valence offset": {"bar": "missed, with a mean error in a change of 0.92 eV, against a bar of 0.35 and 1.76 for predicting no change", "least_change_taken_as_resolved": "0.95 eV"}, "conduction offset": {"bar": "missed, with a mean error in a change of 0.70 eV, against a bar of 0.35 and 1.42 for predicting no change", "least_change_taken_as_resolved": "0.95 eV"}}}, "known_limit": "Our DFT code often warns that a k-mesh, which is shifted off Γ, lacks the crystal's symmetry. For 107 bulk crystals with that warning, the HSE06 gaps were within 0.1 eV of VASP's. Its effect on the slabs is untested.", "warnings": ["Nothing tests how far the two crystals would react in time, or whether this interface could be grown. Other faces, endings or oxygen contents can give very different values."], "caution": "Some of these results are doubtful; see the notes after them.", "substrate": {"formula": "TiO2", "space_group": "I4_1/amd", "lattice_lengths_A": [3.785, 3.785, 9.516], "face": "(112)", "cells_in_the_ending": 1, "outer_planes_before_relaxing": "O₂, Ti₂ at 1.0 Å, O₂ at 1.9 Å, O₂ at 2.3 Å", "on_the_relaxed_bare_face": "each element's outermost atom lies at a depth of 0.0 Å for O and 1.0 Å for Ti", "hse06_gap_eV": 3.59, "r2scan_rvv10_gap_without_spin_orbit_coupling_eV": 2.48, "spin_orbit_coupling_included": false, "bare_ionisation_energy_eV": 8.77, "bare_electron_affinity_eV": 5.17}, "film": {"formula": "XeF4", "space_group": "P2_1/c", "lattice_lengths_A": [4.811, 5.646, 6.76], "face": "(10-2)", "cells_in_the_ending": 1, "outer_planes_before_relaxing": "F₂, F₂ at 1.4 Å, Xe₂ at 1.9 Å, F₂ at 2.3 Å", "on_the_relaxed_bare_face": "each element's outermost atom lies at a depth of 0.0 Å for F and 1.9 Å for Xe", "note": "The lattice lengths are the unstrained crystal's, and the bare levels the strained film's.", "hse06_gap_eV": 4.65, "r2scan_rvv10_gap_without_spin_orbit_coupling_eV": 3.49, "spin_orbit_coupling_included": true, "bare_ionisation_energy_eV": 9.91, "bare_electron_affinity_eV": 5.26}, "fit": "2 cells of XeF₄(10-2) on 3 of TiO₂(112), with [010] along [11-1], in 87.7 Å² and 264 atoms; the film is strained by −1.9% and −3.3% in the plane and +1.8% along its normal", "values": {"valence_offset_eV": -0.52, "conduction_offset_eV": 0.53, "work_of_separation_J_per_m2": 1.06, "shortest_distance_across_A": 1.81, "interface_dipole_eV": 0.62, "alignment": "straddling (type I), with the lower conduction edge in TiO₂ and the higher valence edge in TiO₂"}, "standard_errors": {}, "definitions": {"valence_offset_eV": "The film's valence edge less the substrate's.", "conduction_offset_eV": "The film's conduction edge less the substrate's.", "work_of_separation_J_per_m2": "The energy to part the interface into two relaxed slabs, with the film still strained.", "shortest_distance_across_A": "The shortest distance between an atom of the substrate and one of the film.", "interface_dipole_eV": "How far joining raises the film's levels against the substrate's, from where a common vacuum level puts them."}, "search": ["the learned potential PET-MAD, with D3's dispersion, relaxed 32 placings, and has a work of separation of 1.09 J/m² for this one", "TiO₂ ends, before relaxing and in one cell of its face, in O₂, Ti₂ at 1.0 Å, O₂ at 1.9 Å, O₂ at 2.3 Å", "XeF₄ ends, before relaxing and in one cell of its face, in F₂, F₂ at 1.4 Å, Xe₂ at 1.9 Å, F₂ at 2.3 Å"], "other_endings": [], "bonding": "shortest distance across 1.81 Å (F–Ti, the film's atom first); contacts within 1.17 times their covalent radii and 0.7 Å of both atoms' shortest: F–Ti 6.8 per nm² at 1.81–2.02 Å, Xe–O 4.6 per nm² at 1.94–2.25 Å", "structure": {"cell_A": [[0.0, 5.459, 0.0], [-16.06, 0.0, 0.0], [0.0, 0.0, 53.76]], "symbols": "O O Ti Ti O O O O Ti Ti O O O O Ti Ti O O O O Ti Ti O O O O Ti Ti O O O O Ti Ti O O O O Ti Ti O O O O Ti Ti O O O O Ti Ti O O O O Ti Ti O O O O Ti Ti O O O O Ti Ti O O O O Ti Ti O O O O Ti Ti O O O O Ti Ti O O O O Ti Ti O O O O Ti Ti O O O O Ti Ti O O O O Ti Ti O O O O Ti Ti O O O O Ti Ti O O O O Ti Ti O O O O Ti Ti O O O O Ti Ti O O F F F F Xe Xe F F F F F F F F Xe Xe F F F F F F F F Xe Xe F F F F F F F F Xe Xe F F F F F F F F Xe Xe F F F F F F F F Xe Xe F F F F F F F F Xe Xe F F F F F F F F Xe Xe F F F F F F F F Xe Xe F F F F F F F F Xe Xe F F F F F F F F Xe Xe F F F F F F F F Xe Xe F F F F", "substrate_atoms": 144, "positions_from_the_learned_potential_A": [[-6.62, 4.95, 7.05], [-5.43, 2.22, 7.05], [-6.48, 1.0, 8.04], [-5.57, 3.73, 8.04], [-5.29, 0.15, 9.03], [-6.76, 2.88, 9.03], [-9.37, 3.52, 9.29], [-8.03, 0.79, 9.29], [-9.29, 5.18, 10.32], [-8.11, 2.45, 10.32], [-8.02, 4.19, 11.29], [-9.38, 1.46, 11.29], [-6.72, 2.12, 11.67], [-5.33, 4.85, 11.67], [-6.69, 3.83, 12.63], [-5.35, 1.1, 12.63], [-5.35, 2.83, 13.6], [-6.69, 0.1, 13.6], [-9.37, 0.79, 13.99], [-8.03, 3.52, 13.99], [-9.37, 2.52, 14.96], [-8.03, 5.25, 14.96], [-8.03, 1.52, 15.94], [-9.37, 4.25, 15.94], [-6.69, 4.94, 16.32], [-5.35, 2.21, 16.32], [-6.69, 1.21, 17.3], [-5.35, 3.94, 17.3], [-5.35, 0.21, 18.27], [-6.69, 2.94, 18.27], [-9.37, 3.62, 18.66], [-8.03, 0.9, 18.66], [-9.37, 5.35, 19.63], [-8.03, 2.62, 19.63], [-8.01, 4.35, 20.56], [-9.36, 1.63, 20.57], [-6.69, 2.29, 20.96], [-5.34, 5.02, 20.97], [-6.71, 4.01, 22.0], [-5.41, 1.28, 21.93], [-5.42, 2.98, 22.97], [-6.67, 0.26, 22.92], [-9.32, 1.03, 23.32], [-8.08, 3.7, 23.25], [-9.54, 2.77, 24.37], [-8.07, 5.33, 24.29], [-8.01, 1.72, 25.29], [-9.39, 4.4, 25.2], [-1.26, 4.95, 7.05], [-0.08, 2.22, 7.05], [-1.13, 1.0, 8.04], [-0.22, 3.73, 8.04], [-15.99, 0.15, 9.03], [-1.41, 2.88, 9.03], [-4.02, 3.52, 9.29], [-2.67, 0.79, 9.29], [-3.93, 5.18, 10.32], [-2.76, 2.45, 10.32], [-2.67, 4.19, 11.29], [-4.03, 1.46, 11.29], [-1.36, 2.12, 11.67], [-16.04, 4.85, 11.67], [-1.34, 3.83, 12.63], [-0.0, 1.1, 12.63], [-0.0, 2.83, 13.6], [-1.34, 0.1, 13.6], [-4.01, 0.79, 13.99], [-2.68, 3.52, 13.99], [-4.01, 2.52, 14.96], [-2.68, 5.25, 14.96], [-2.68, 1.52, 15.94], [-4.01, 4.25, 15.94], [-1.34, 4.94, 16.32], [-0.0, 2.21, 16.32], [-1.34, 1.21, 17.3], [0.0, 3.94, 17.3], [-0.0, 0.21, 18.27], [-1.34, 2.94, 18.27], [-4.01, 3.62, 18.66], [-2.68, 0.9, 18.66], [-4.01, 5.35, 19.63], [-2.68, 2.62, 19.63], [-2.66, 4.36, 20.57], [-4.03, 1.62, 20.57], [-1.37, 2.31, 20.98], [-0.01, 5.03, 20.97], [-1.34, 4.0, 21.97], [-16.02, 1.3, 21.96], [-0.08, 3.01, 22.96], [-1.26, 0.28, 22.99], [-3.99, 1.0, 23.24], [-2.77, 3.78, 23.26], [-3.96, 2.74, 24.26], [-2.63, 0.19, 24.22], [-2.72, 1.73, 25.18], [-3.88, 4.51, 25.37], [-11.97, 4.95, 7.05], [-10.78, 2.22, 7.05], [-11.83, 1.0, 8.04], [-10.92, 3.73, 8.04], [-10.64, 0.15, 9.03], [-12.11, 2.88, 9.03], [-14.73, 3.52, 9.29], [-13.38, 0.79, 9.29], [-14.64, 5.18, 10.32], [-13.47, 2.45, 10.32], [-13.37, 4.19, 11.29], [-14.73, 1.46, 11.29], [-12.07, 2.12, 11.67], [-10.68, 4.85, 11.67], [-12.04, 3.83, 12.63], [-10.71, 1.1, 12.63], [-10.71, 2.83, 13.6], [-12.04, 0.1, 13.6], [-14.72, 0.79, 13.99], [-13.38, 3.52, 13.99], [-14.72, 2.52, 14.96], [-13.38, 5.25, 14.96], [-13.38, 1.52, 15.94], [-14.72, 4.25, 15.94], [-12.04, 4.94, 16.32], [-10.71, 2.21, 16.32], [-12.04, 1.21, 17.3], [-10.71, 3.94, 17.3], [-10.71, 0.21, 18.27], [-12.04, 2.94, 18.27], [-14.72, 3.62, 18.66], [-13.38, 0.9, 18.66], [-14.72, 5.35, 19.63], [-13.38, 2.62, 19.63], [-13.36, 4.38, 20.53], [-14.76, 1.64, 20.53], [-12.04, 2.32, 20.95], [-10.67, 5.04, 20.98], [-12.05, 4.04, 21.93], [-10.68, 1.27, 22.02], [-10.77, 3.02, 22.97], [-12.01, 0.3, 22.91], [-14.66, 0.99, 23.13], [-13.42, 3.72, 23.14], [-14.62, 2.86, 24.23], [-13.47, 0.11, 24.32], [-13.52, 1.7, 25.19], [-14.65, 4.43, 25.17], [-9.16, 2.01, 46.71], [-5.11, 4.7, 46.7], [-7.46, 5.14, 45.31], [-11.5, 1.54, 45.29], [-9.63, 1.98, 44.81], [-5.59, 4.7, 44.81], [-11.74, 4.27, 44.39], [-7.74, 2.4, 44.39], [-5.23, 1.95, 43.12], [-9.25, 4.7, 43.12], [-10.09, 1.97, 42.88], [-6.06, 4.68, 42.87], [-11.54, 5.24, 41.61], [-7.53, 1.41, 41.6], [-5.69, 1.99, 41.18], [-9.7, 4.67, 41.18], [-7.86, 4.11, 40.75], [-11.87, 2.54, 40.74], [-9.46, 1.89, 39.6], [-5.45, 4.8, 39.6], [-6.12, 2.05, 39.24], [-10.13, 4.6, 39.24], [-7.79, 0.08, 38.22], [-11.79, 1.08, 38.2], [-10.09, 1.97, 37.73], [-6.08, 4.7, 37.73], [-4.37, 3.88, 37.23], [-8.4, 2.86, 37.24], [-6.04, 1.89, 36.22], [-10.06, 4.8, 36.22], [-10.74, 2.05, 35.86], [-6.72, 4.6, 35.86], [-4.38, 0.08, 34.84], [-8.38, 1.08, 34.82], [-6.68, 1.97, 34.35], [-10.7, 4.7, 34.35], [-8.99, 3.88, 33.85], [-4.99, 2.86, 33.86], [-10.66, 1.89, 32.83], [-6.65, 4.8, 32.84], [-7.32, 2.05, 32.48], [-11.33, 4.6, 32.48], [-8.86, 5.32, 31.16], [-4.95, 1.38, 31.4], [-10.99, 1.97, 30.88], [-6.97, 4.76, 30.87], [-5.12, 4.18, 30.55], [-9.17, 2.61, 30.48], [-6.59, 2.07, 28.94], [-11.06, 4.77, 29.3], [-11.26, 1.99, 28.91], [-7.21, 4.78, 28.9], [-4.88, 4.39, 27.82], [-8.75, 1.39, 27.8], [-7.1, 1.96, 27.01], [-11.1, 4.68, 27.36], [-9.33, 3.96, 27.78], [-5.25, 2.32, 25.69], [-10.65, 2.08, 25.6], [-6.78, 4.89, 25.51], [-1.13, 2.01, 46.71], [-13.14, 4.7, 46.7], [-15.49, 5.14, 45.31], [-3.47, 1.54, 45.29], [-1.6, 1.98, 44.81], [-13.62, 4.7, 44.81], [-3.71, 4.27, 44.39], [-15.77, 2.4, 44.39], [-13.26, 1.95, 43.12], [-1.22, 4.7, 43.12], [-2.06, 1.97, 42.88], [-14.09, 4.68, 42.87], [-3.51, 5.24, 41.61], [-15.56, 1.41, 41.6], [-13.72, 1.99, 41.18], [-1.67, 4.67, 41.18], [-15.89, 4.11, 40.75], [-3.84, 2.54, 40.74], [-1.43, 1.89, 39.6], [-13.48, 4.8, 39.6], [-14.15, 2.05, 39.24], [-2.1, 4.6, 39.24], [-15.82, 0.08, 38.22], [-3.76, 1.08, 38.2], [-2.06, 1.97, 37.73], [-14.11, 4.7, 37.73], [-12.4, 3.88, 37.23], [-0.37, 2.86, 37.24], [-14.07, 1.89, 36.22], [-2.03, 4.8, 36.22], [-2.71, 2.05, 35.86], [-14.75, 4.6, 35.86], [-12.41, 0.08, 34.84], [-0.35, 1.08, 34.82], [-14.71, 1.97, 34.35], [-2.67, 4.7, 34.35], [-0.96, 3.88, 33.85], [-13.02, 2.86, 33.86], [-2.63, 1.89, 32.83], [-14.68, 4.8, 32.84], [-15.35, 2.05, 32.48], [-3.3, 4.6, 32.48], [-0.9, 5.36, 31.38], [-12.84, 1.3, 31.19], [-3.12, 1.93, 30.9], [-15.16, 4.69, 30.93], [-13.38, 4.01, 30.45], [-1.29, 2.54, 30.44], [-15.03, 1.84, 29.42], [-2.72, 4.65, 29.17], [-3.63, 1.91, 28.95], [-15.65, 4.62, 28.97], [-12.89, 5.43, 27.67], [-1.06, 1.37, 27.78], [-15.26, 2.04, 27.49], [-3.05, 4.58, 27.2], [-1.45, 4.86, 25.74], [-13.45, 2.74, 27.71], [-0.02, 2.13, 25.51], [-11.97, 4.82, 25.35]], "relaxed_positions_A": [[-6.62, 4.95, 7.05], [-5.43, 2.22, 7.05], [-6.48, 1.0, 8.04], [-5.57, 3.73, 8.04], [-5.29, 0.15, 9.03], [-6.76, 2.88, 9.03], [-9.37, 3.52, 9.29], [-8.03, 0.79, 9.29], [-9.29, 5.18, 10.32], [-8.11, 2.45, 10.32], [-8.02, 4.19, 11.29], [-9.38, 1.46, 11.29], [-6.72, 2.12, 11.67], [-5.33, 4.85, 11.67], [-6.69, 3.83, 12.63], [-5.35, 1.1, 12.63], [-5.35, 2.83, 13.6], [-6.69, 0.1, 13.6], [-9.37, 0.79, 13.99], [-8.03, 3.52, 13.99], [-9.37, 2.52, 14.96], [-8.03, 5.25, 14.96], [-8.03, 1.52, 15.94], [-9.37, 4.25, 15.94], [-6.69, 4.94, 16.32], [-5.35, 2.21, 16.32], [-6.69, 1.21, 17.3], [-5.35, 3.94, 17.3], [-5.35, 0.21, 18.27], [-6.69, 2.94, 18.27], [-9.37, 3.62, 18.66], [-8.03, 0.9, 18.66], [-9.37, 5.35, 19.63], [-8.03, 2.62, 19.63], [-8.02, 4.35, 20.6], [-9.36, 1.62, 20.6], [-6.7, 2.31, 20.99], [-5.36, 5.03, 21.01], [-6.71, 4.04, 21.99], [-5.41, 1.31, 21.93], [-5.43, 3.01, 22.99], [-6.7, 0.29, 22.95], [-9.33, 1.05, 23.35], [-8.11, 3.72, 23.32], [-9.56, 2.74, 24.32], [-8.07, 5.35, 24.28], [-8.0, 1.69, 25.38], [-9.51, 4.44, 25.24], [-1.26, 4.95, 7.05], [-0.08, 2.22, 7.05], [-1.13, 1.0, 8.04], [-0.22, 3.73, 8.04], [-15.99, 0.15, 9.03], [-1.41, 2.88, 9.03], [-4.02, 3.52, 9.29], [-2.67, 0.79, 9.29], [-3.93, 5.18, 10.32], [-2.76, 2.45, 10.32], [-2.67, 4.19, 11.29], [-4.03, 1.46, 11.29], [-1.36, 2.12, 11.67], [-16.04, 4.85, 11.67], [-1.34, 3.83, 12.63], [0.0, 1.1, 12.63], [0.0, 2.83, 13.6], [-1.34, 0.1, 13.6], [-4.01, 0.79, 13.99], [-2.68, 3.52, 13.99], [-4.01, 2.52, 14.96], [-2.68, 5.25, 14.96], [-2.68, 1.52, 15.94], [-4.01, 4.25, 15.94], [-1.34, 4.94, 16.32], [0.0, 2.21, 16.32], [-1.34, 1.21, 17.3], [0.0, 3.94, 17.3], [0.0, 0.21, 18.27], [-1.34, 2.94, 18.27], [-4.01, 3.62, 18.66], [-2.68, 0.9, 18.66], [-4.01, 5.35, 19.63], [-2.68, 2.62, 19.63], [-2.67, 4.37, 20.57], [-4.04, 1.63, 20.59], [-1.35, 2.34, 20.99], [-0.01, 5.08, 20.98], [-1.34, 4.06, 21.92], [-15.98, 1.36, 21.98], [-0.04, 3.08, 22.91], [-1.26, 0.34, 22.96], [-3.99, 1.03, 23.25], [-2.77, 3.82, 23.25], [-3.92, 2.77, 24.23], [-2.61, 0.23, 24.21], [-2.73, 1.75, 25.19], [-3.71, 4.49, 25.48], [-11.97, 4.95, 7.05], [-10.78, 2.22, 7.05], [-11.83, 1.0, 8.04], [-10.92, 3.73, 8.04], [-10.64, 0.15, 9.03], [-12.11, 2.88, 9.03], [-14.73, 3.52, 9.29], [-13.38, 0.79, 9.29], [-14.64, 5.18, 10.32], [-13.47, 2.45, 10.32], [-13.37, 4.19, 11.29], [-14.73, 1.46, 11.29], [-12.07, 2.12, 11.67], [-10.68, 4.85, 11.67], [-12.04, 3.83, 12.63], [-10.71, 1.1, 12.63], [-10.71, 2.83, 13.6], [-12.04, 0.1, 13.6], [-14.72, 0.79, 13.99], [-13.38, 3.52, 13.99], [-14.72, 2.52, 14.96], [-13.38, 5.25, 14.96], [-13.38, 1.52, 15.94], [-14.72, 4.25, 15.94], [-12.04, 4.94, 16.32], [-10.71, 2.21, 16.32], [-12.04, 1.21, 17.3], [-10.71, 3.94, 17.3], [-10.71, 0.21, 18.27], [-12.04, 2.94, 18.27], [-14.72, 3.62, 18.66], [-13.38, 0.9, 18.66], [-14.72, 5.35, 19.63], [-13.38, 2.62, 19.63], [-13.39, 4.36, 20.6], [-14.73, 1.64, 20.57], [-12.04, 2.33, 20.99], [-10.7, 5.04, 21.0], [-12.11, 4.07, 21.99], [-10.72, 1.28, 21.96], [-10.8, 3.03, 23.0], [-12.04, 0.32, 22.92], [-14.65, 1.08, 23.26], [-13.45, 3.77, 23.29], [-14.88, 2.9, 24.39], [-13.48, 0.01, 24.32], [-13.81, 1.67, 25.51], [-14.66, 4.47, 25.29], [-8.49, 1.85, 46.67], [-4.45, 4.54, 46.66], [-6.8, 4.98, 45.26], [-10.84, 1.38, 45.25], [-8.97, 1.82, 44.77], [-4.93, 4.54, 44.76], [-11.07, 4.12, 44.34], [-7.08, 2.24, 44.35], [-4.57, 1.79, 43.07], [-8.58, 4.55, 43.08], [-9.42, 1.81, 42.83], [-5.4, 4.52, 42.83], [-10.87, 5.09, 41.57], [-6.86, 1.26, 41.56], [-5.03, 1.83, 41.13], [-9.04, 4.51, 41.14], [-7.19, 3.95, 40.71], [-11.21, 2.38, 40.7], [-8.8, 1.73, 39.55], [-4.78, 4.64, 39.56], [-5.46, 1.89, 39.2], [-9.47, 4.44, 39.2], [-7.13, -0.08, 38.18], [-11.13, 0.92, 38.16], [-9.43, 1.81, 37.68], [-5.42, 4.54, 37.69], [-3.71, 3.72, 37.18], [-7.74, 2.7, 37.2], [-5.38, 1.73, 36.17], [-9.4, 4.64, 36.18], [-10.07, 1.89, 35.81], [-6.05, 4.44, 35.82], [-3.72, -0.08, 34.8], [-7.71, 0.92, 34.78], [-6.01, 1.81, 34.3], [-10.04, 4.54, 34.3], [-8.32, 3.72, 33.8], [-4.32, 2.7, 33.81], [-10.0, 1.73, 32.79], [-5.99, 4.64, 32.79], [-6.66, 1.89, 32.43], [-10.67, 4.44, 32.44], [-8.23, 5.28, 31.24], [-4.28, 1.16, 31.38], [-10.42, 1.82, 30.87], [-6.41, 4.64, 30.87], [-4.61, 3.97, 30.54], [-8.64, 2.56, 30.53], [-6.1, 1.96, 28.8], [-10.37, 4.66, 29.15], [-10.75, 1.92, 28.95], [-6.75, 4.67, 28.94], [-4.36, 4.09, 27.9], [-8.45, 1.35, 27.96], [-6.92, 1.88, 26.98], [-10.56, 4.69, 27.21], [-8.75, 4.02, 27.55], [-5.26, 2.34, 25.63], [-10.65, 2.11, 25.62], [-6.82, 4.84, 25.51], [-0.46, 1.85, 46.67], [-12.48, 4.54, 46.66], [-14.83, 4.98, 45.26], [-2.81, 1.38, 45.25], [-0.94, 1.82, 44.77], [-12.96, 4.54, 44.76], [-3.04, 4.12, 44.34], [-15.11, 2.24, 44.35], [-12.6, 1.79, 43.07], [-0.55, 4.55, 43.08], [-1.39, 1.81, 42.83], [-13.43, 4.52, 42.83], [-2.84, 5.09, 41.57], [-14.89, 1.26, 41.56], [-13.06, 1.83, 41.13], [-1.01, 4.51, 41.14], [-15.22, 3.95, 40.71], [-3.18, 2.38, 40.7], [-0.77, 1.73, 39.55], [-12.81, 4.64, 39.56], [-13.49, 1.89, 39.2], [-1.44, 4.44, 39.2], [-15.16, -0.08, 38.18], [-3.1, 0.92, 38.16], [-1.4, 1.81, 37.68], [-13.45, 4.54, 37.69], [-11.74, 3.72, 37.18], [0.29, 2.7, 37.2], [-13.41, 1.73, 36.17], [-1.37, 4.64, 36.18], [-2.04, 1.89, 35.81], [-14.08, 4.44, 35.82], [-11.75, -0.08, 34.8], [0.32, 0.92, 34.78], [-14.04, 1.81, 34.3], [-2.01, 4.54, 34.3], [-0.29, 3.72, 33.8], [-12.35, 2.7, 33.81], [-1.97, 1.73, 32.79], [-14.02, 4.64, 32.79], [-14.69, 1.89, 32.43], [-2.64, 4.44, 32.44], [-0.24, 5.21, 31.28], [-12.22, 1.1, 31.21], [-2.48, 1.77, 30.88], [-14.5, 4.5, 30.89], [-12.73, 3.79, 30.51], [-0.72, 2.42, 30.41], [-14.48, 1.69, 29.42], [-2.13, 4.46, 29.06], [-3.01, 1.74, 28.97], [-14.95, 4.35, 28.98], [-12.33, 5.26, 27.88], [-0.25, 0.8, 27.63], [-14.47, 1.62, 27.45], [-2.66, 4.51, 27.15], [-1.27, 4.96, 25.54], [-12.81, 2.57, 27.72], [-0.22, 2.4, 25.43], [-11.99, 5.07, 25.44]], "largest_force_eV_per_A": 0.073}, "notes_on_the_results": {"warnings": ["The joined cell has rearranged, moving an atom of F in XeF₄ by 3.0 Å, and another search could end elsewhere.", "The crystals have begun to react or mix, and the values include that. These atoms have lost at least half of their shortest bonds to their own crystal, and are bonded to the other: 3 F of XeF₄ (from Xe to Ti)."]}, "run_times": ["structure search with the learned potential PET-MAD and D3 (264 atoms): 976 s on 16 vCPUs (AMD EPYC).", "r²SCAN+rVV10 potentials and edges of a bulk crystal in our DFT code, 2 runs (6 to 10 atoms): 7 to 11 s each on 16 vCPUs (AMD EPYC, Intel Xeon).", "HSE06 band edges of a bulk crystal in our DFT code, 2 runs (6 to 10 atoms): 8 to 10 s each on 16 vCPUs (AMD EPYC).", "r²SCAN+rVV10 relaxation of a slab in our DFT code, 4 runs (120 to 264 atoms): 138 to 3,914 s each on 16 vCPUs (AMD EPYC, Intel Xeon).", "r²SCAN+rVV10 single point of a slab in our DFT code, 3 runs (120 to 264 atoms): 91 to 502 s each on 16 vCPUs (Intel Xeon)."]}